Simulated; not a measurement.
{"formula": "Sc5Ga2Ge2", "space_group": "Cmce", "property": "plasma frequency and Fermi velocity", "method": {"name": "r²SCAN", "program": "The DFT code and BoltzTraP2 26.3.1", "known_error": "In our tests on 28 metals, its plasma frequencies missed the measured ones by 13% in the median and were mostly too high, most of all in the magnets Fe and FeSn, at 1.7 and 2.6 times the measured."}, "notes": ["BoltzTraP2 interpolated the bands from 1679 irreducible k-points. The sums over the Fermi surface are at 300 K, without spin–orbit coupling. The plasma frequency is Drude's, unscreened. All electrons are taken to have one mean free path λ, which isn't calculated. Correlations that make electrons heavier are left out."], "values": {"plasma_frequency_eV": 2.19, "rms_fermi_velocity_1e5_m_per_s": 2.89, "resistivity_times_mean_free_path_1e-16_ohm_m2": 31.9, "lowest_plasma_frequency_eV": 2.0, "highest_plasma_frequency_eV": 2.35, "resistivity_times_mean_free_path_along_best_axis_1e-16_ohm_m2": 29.0, "resistivity_times_mean_free_path_along_worst_axis_1e-16_ohm_m2": 36.6}, "structure": {"cell": {"a": 13.943, "b": 7.274, "c": 7.185}, "sites": [["Sc", "4a", 0, 0, 0], ["Sc", "16g", 0.1401, 0.1743, 0.3285], ["Ga", "8f", 0, 0.1239, 0.6237], ["Ge", "8d", 0.2046, 0, 0]], "relaxed_in": "r²SCAN", "starting_structure": "a guess, made by putting other elements into a known structure and scaling its cell"}, "ground_state": {"method": "r²SCAN", "program": "dft", "energy_above_hull_meV_per_atom": 43, "magnetic_order": "none"}, "notes_on_the_results": {"notes": ["The plasma frequency is 2.35 eV along a, 2.21 along c and 2.00 along b, with a root mean square of 2.19. On their own k-mesh, these sums have 0.44 states per eV and atom at the Fermi level.", "The resistivity times λ is 29.0 × 10⁻¹⁶ Ω m² along a, 31.0 along c and 36.6 along b, with a harmonic mean of 31.9."]}, "run_times": {"this_property": ["r²SCAN single point with band energies, 10 runs (18 atoms, 128 k-points): from 24 s (bands at 42 k-points) to 2.1 min (bands at 682 k-points) on 16 vCPUs, summing to 12 min.", "BoltzTraP2, band interpolation and Boltzmann transport, 5 runs (18 atoms, 8 bands): from 2 s (115 irreducible k-points) to 15 s (1,679 irreducible k-points) on 4 vCPUs (AMD EPYC), summing to 29 s.", "Together these used 3.2 vCPU-hours."]}}